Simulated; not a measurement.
{"formula": "Sr8Rh3TiO16", "space_group": "I-42m", "property": "plasma frequency and Fermi velocity", "method": {"name": "r²SCAN", "program": "The DFT code and BoltzTraP2 26.3.1", "known_error": "In our tests on 28 metals, its plasma frequencies missed the measured ones by 13% in the median and were mostly too high, most of all in the magnets Fe and FeSn, at 1.7 and 2.6 times the measured."}, "notes": ["BoltzTraP2 interpolated the bands from 1734 irreducible k-points. The sums over the Fermi surface are at 300 K, without spin–orbit coupling. The plasma frequency is Drude's, unscreened. All electrons are taken to have one mean free path λ, which isn't calculated. Correlations that make electrons heavier are left out.", "These are the figures of the magnetic order that is given, and can change much with that order.", "The remaining notes are on the crystal's structure and ground state.", "Without a U, r²SCAN can turn an insulating oxide or halide with moments into a metal.", "r²SCAN can give a metal moments that are too large, or that the real one lacks, and can choose the wrong order."], "caution": "Some of these results are doubtful; see the notes after them.", "values": {"plasma_frequency_eV": 1.48, "rms_fermi_velocity_1e5_m_per_s": 1.94, "resistivity_times_mean_free_path_1e-16_ohm_m2": 52.2, "lowest_plasma_frequency_eV": 0.11, "highest_plasma_frequency_eV": 1.81, "resistivity_times_mean_free_path_along_best_axis_1e-16_ohm_m2": 35.0, "resistivity_times_mean_free_path_along_worst_axis_1e-16_ohm_m2": null, "spin_polarisation_of_current_percent": -100}, "structure": {"cell": {"a": 5.485, "c": 25.431}, "sites": [["Sr", "4e", 0, 0, 0.1761], ["Sr", "4e", 0, 0, 0.3243], ["Sr", "8h", 0, 0.5, 0.072], ["Rh", "2a", 0, 0, 0], ["Rh", "4d", 0, 0.5, 0.25], ["Ti", "2b", 0, 0, 0.5], ["O", "4e", 0, 0, 0.0792], ["O", "4e", 0, 0, 0.4215], ["O", "8h", 0, 0.5, 0.1691], ["O", "8i", 0.2057, 0.2057, 0.25], ["O", "8i", 0.2475, 0.2475, 0.5]], "relaxed_in": "r²SCAN", "starting_structure": "a guess, made by putting other elements into another crystal's structure, and relaxing or resizing it with learned potentials"}, "ground_state": {"method": "r²SCAN", "program": "dft", "energy_above_hull_meV_per_atom": 0, "magnetic_order": "ferromagnetic", "kind_of_order_is_decided_in_this_method": false}, "notes_on_the_results": {"notes": ["The plasma frequency is 1.81 eV in the ab plane and 0.11 along c, with a root mean square of 1.48.", "The resistivity times λ is 35.0 × 10⁻¹⁶ Ω m² in the ab plane and 2800 along c, with a harmonic mean of 52.2. A product of over 999 isn't given as a value, since it is only rough, and the k-mesh's noise can make it far too low.", "The mean plasma frequency is 0.01 eV for the majority spin and 1.48 eV for the minority spin, which add in squares. In these sums the two spins have 0.00 and 0.30 states per eV and atom. With one relaxation time, the current's spin polarisation is 100%, in favour of the minority spin.", "A plasma frequency under 0.2 eV may be mostly the k-mesh's noise.", "The remaining notes are on the crystal's structure and ground state.", "The magnetic order is undecided, since the lowest states are too close to rank with confidence.", "A distortion to a lower symmetry strains the crystal by up to 0.3% and shifts atoms by up to 0.02 Å, which is averaged out in the structure that is given.", "The ground state leaves out spin–orbit coupling, which is strong on Rh, and can change or remove the moments, and with them the order and any gap."]}, "run_times": {"this_property": ["r²SCAN single point with band energies, 14 runs (28 atoms, 243 k-points, spin-polarised): from 2.5 min (bands at 356 k-points) to 12 min (bands at 320 k-points) on 16 vCPUs, summing to 53 min.", "BoltzTraP2, band interpolation and Boltzmann transport, 5 runs (28 atoms, 13 bands): from 3 s (49 irreducible k-points) to 16 s (1,734 irreducible k-points) on 4 vCPUs, summing to 31 s.", "Together these used 14 vCPU-hours."]}}